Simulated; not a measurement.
{"material": "Fm-3m NaF(100) on P4/nmm PrOBr(001)", "family": "junctions of semiconductors and insulators", "design": {"substrate": "PrOBr", "film": "NaF", "fit": 1}, "method": "One abrupt interface between two stoichiometric slabs in vacuum, at 0 K, with the film strained to the substrate. Indices are on the axes of each space group's standard setting. Each crystal was relaxed beforehand in r²SCAN+rVV10 in VASP. The learned potential PET-MAD ranked its faces and endings, and with D3 chose the arrangement, and but for magnetic metals and some other magnets set the film's thinning and inner displacements and each slab's far face, which DFT holds as they are. r²SCAN+rVV10 in our DFT code (PAW, 480 eV, dipole correction) relaxed up to 6 Å on each side of the interface, and the same atoms of each slab alone, for up to three pairs of endings. The values are those of the pair with the highest work of separation less the cost of its two cuts, which is the potential's less what the bare slabs gain in DFT. Band edges are those of the unstrained bulk crystals in HSE06, plus any spin–orbit shift from r²SCAN in VASP, lined up by the atoms' potentials in each slab's middle, and followed to the interface along any field there.", "check_against_measurements": {"summary": "The valence offsets were compared with published measurements on 103 pairs, whatever face was measured, and the conduction offsets on 40, many of them derived from measured gaps. They were 0.91 and 0.93 eV off (root mean square). Half of the valence offsets were within 0.38 eV, but 19 missed by over 1 eV, and the worst by 3.9 eV. Sorted afterwards, those with a face that is said to be made neutral by a partly filled plane, or with a warning of a field, did no better than predicting no change, and those with a gap of over 6 eV were about 1.2 eV off. The work and the dipole are unchecked. About a fifth of the library was added after this comparison: most of its magnets, ordered alloys and semimetals, every crystal of over 24 atoms, and those with Pr, Nd or a noble gas.", "properties": {"valence offset": {"bar": "missed, with a mean error in a change of 0.92 eV, against a bar of 0.35 and 1.76 for predicting no change", "least_change_taken_as_resolved": "0.95 eV"}, "conduction offset": {"bar": "missed, with a mean error in a change of 0.70 eV, against a bar of 0.35 and 1.42 for predicting no change", "least_change_taken_as_resolved": "0.95 eV"}}}, "known_limit": "Our DFT code often warns that a k-mesh, which is shifted off Γ, lacks the crystal's symmetry. For 107 bulk crystals with that warning, the HSE06 gaps were within 0.1 eV of VASP's. Its effect on the slabs is untested.", "warnings": ["The 4f electrons of Pr are held in the core, as for a trivalent atom, by pslibrary's PAW files with an added f projector that was set by agreement with VASP.", "In real PrOBr, 4f levels can lie inside this gap, which may then be narrower by over 1 eV, with a higher valence edge, and neither code has them.", "Nothing tests how far the two crystals would react in time, or whether this interface could be grown. Other faces, endings or oxygen contents can give very different values."], "substrate": {"formula": "PrOBr", "space_group": "P4/nmm", "lattice_lengths_A": [4.102, 4.102, 7.367], "face": "(001)", "cells_in_the_ending": 1, "outer_planes_before_relaxing": "Br, Pr at 1.5 Å, O₂ at 2.7 Å", "on_the_relaxed_bare_face": "each element's outermost atom lies at a depth of 0.0 Å for Br, 1.6 Å for Pr and 2.8 Å for O", "hse06_gap_eV": 5.38, "r2scan_rvv10_gap_without_spin_orbit_coupling_eV": 4.8, "spin_orbit_coupling_included": true, "bare_ionisation_energy_eV": 7.69, "bare_electron_affinity_eV": 2.31}, "film": {"formula": "NaF", "space_group": "Fm-3m", "lattice_lengths_A": [4.546, 4.546, 4.546], "face": "(100)", "cells_in_the_ending": 1, "outer_planes_before_relaxing": "NaF, NaF at 2.3 Å", "on_the_relaxed_bare_face": "each element's outermost atom lies at a depth of 0.0 Å for F and 0.0 Å for Na", "note": "The lattice lengths are the unstrained crystal's, and the bare levels the strained film's.", "hse06_gap_eV": 8.84, "r2scan_rvv10_gap_without_spin_orbit_coupling_eV": 7.39, "spin_orbit_coupling_included": false, "bare_ionisation_energy_eV": 8.35, "bare_electron_affinity_eV": -0.48}, "fit": "8 cells of NaF(100) on 5 of PrOBr(001), with [010] along [120], in 84.1 Å² and 218 atoms; the film is strained by +0.9% and +0.9% in the plane and −0.1% along its normal", "values": {"valence_offset_eV": -0.75, "conduction_offset_eV": 2.71, "work_of_separation_J_per_m2": 0.18, "shortest_distance_across_A": 3.0, "interface_dipole_eV": -0.09, "alignment": "straddling (type I), with the lower conduction edge in PrOBr and the higher valence edge in PrOBr"}, "standard_errors": {}, "definitions": {"valence_offset_eV": "The film's valence edge less the substrate's.", "conduction_offset_eV": "The film's conduction edge less the substrate's.", "work_of_separation_J_per_m2": "The energy to part the interface into two relaxed slabs, with the film still strained.", "shortest_distance_across_A": "The shortest distance between an atom of the substrate and one of the film.", "interface_dipole_eV": "How far joining raises the film's levels against the substrate's, from where a common vacuum level puts them."}, "search": ["the learned potential PET-MAD, with D3's dispersion, relaxed 32 placings, and has a work of separation of 0.29 J/m² for this one", "PrOBr ends, before relaxing and in one cell of its face, in Br, Pr at 1.5 Å, O₂ at 2.7 Å", "NaF ends, before relaxing and in one cell of its face, in NaF, NaF at 2.3 Å", "the potential has no spin, and was given La in place of Pr"], "other_endings": [], "bonding": "shortest distance across 3.00 Å (Na–Br, the film's atom first); contacts within 1.17 times their covalent radii and 0.7 Å of both atoms' shortest: Na–Br 5.9 per nm² at 3.00–3.34 Å", "structure": {"cell_A": [[4.102, 8.205, 0.0], [-8.205, 4.102, 0.0], [0.0, 0.0, 53.76]], "symbols": "Br Pr O O Pr Br Br Pr O O Pr Br Br Pr O O Pr Br Br Pr O O Pr Br Br Pr O O Pr Br Br Pr O O Pr Br Br Pr O O Pr Br Br Pr O O Pr Br Br Pr O O Pr Br Br Pr O O Pr Br Br Pr O O Pr Br Br Pr O O Pr Br Br Pr O O Pr Br Br Pr O O Pr Br Br Pr O O Pr Br Na F Na F Na F Na F Na F Na F Na F Na F Na F Na F Na F Na F Na F Na F Na F Na F Na F Na F Na F Na F Na F Na F Na F Na F Na F Na F Na F Na F Na F Na F Na F Na F Na F Na F Na F Na F Na F Na F Na F Na F Na F Na F Na F Na F Na F Na F Na F Na F Na F Na F Na F Na F Na F Na F Na F Na F Na F Na F Na F Na F Na F Na F Na F Na F", "substrate_atoms": 90, "positions_from_the_learned_potential_A": [[-2.05, 4.1, 7.21], [-4.1, 6.15, 8.81], [-4.1, 4.1, 10.02], [-2.05, 6.15, 10.02], [-2.05, 4.1, 11.24], [-4.1, 6.15, 12.75], [-2.05, 4.1, 14.76], [-4.1, 6.15, 16.26], [-4.1, 4.1, 17.44], [-2.05, 6.15, 17.44], [-2.05, 4.1, 18.63], [-4.1, 6.15, 20.12], [-2.05, 4.1, 22.13], [-4.1, 6.15, 23.63], [-4.1, 4.11, 24.85], [-2.05, 6.16, 24.85], [-2.05, 4.11, 26.07], [-4.1, 6.16, 27.62], [-2.05, 8.21, 7.21], [-4.1, 10.25, 8.81], [-4.1, 8.21, 10.02], [-2.05, 10.26, 10.02], [-2.05, 8.21, 11.24], [-4.1, 10.26, 12.75], [-2.05, 8.2, 14.76], [-4.1, 10.26, 16.26], [-4.1, 8.2, 17.44], [-2.05, 10.26, 17.44], [-2.05, 8.2, 18.63], [-4.1, 10.26, 20.12], [-2.05, 8.2, 22.13], [-4.1, 10.25, 23.63], [-4.1, 8.21, 24.86], [-2.05, 10.26, 24.86], [-2.05, 8.21, 26.06], [-4.12, 10.24, 27.64], [-6.15, 4.1, 7.21], [0.0, 2.05, 8.81], [-8.2, 4.1, 10.02], [-6.15, 6.15, 10.02], [-6.15, 4.1, 11.24], [-0.0, 2.05, 12.75], [-6.15, 4.1, 14.76], [-0.0, 2.05, 16.26], [0.0, 0.0, 17.44], [-6.15, 6.15, 17.44], [-6.15, 4.1, 18.63], [-0.0, 2.05, 20.12], [-6.15, 4.1, 22.13], [0.0, 2.06, 23.63], [-8.2, 4.1, 24.85], [-6.15, 6.16, 24.86], [-6.15, 4.11, 26.07], [0.02, 2.03, 27.64], [2.05, 4.1, 7.21], [0.0, 6.15, 8.81], [0.01, 4.1, 10.02], [2.06, 6.15, 10.02], [2.05, 4.1, 11.24], [-0.0, 6.15, 12.75], [2.05, 4.1, 14.76], [-0.0, 6.15, 16.26], [-0.0, 4.1, 17.44], [2.05, 6.15, 17.44], [2.05, 4.1, 18.63], [-0.0, 6.15, 20.12], [2.05, 4.1, 22.13], [-0.0, 6.15, 23.63], [0.0, 4.1, 24.87], [2.06, 6.15, 24.85], [-6.15, 8.21, 26.07], [-0.02, 6.17, 27.64], [2.05, 8.21, 7.21], [-4.1, 2.05, 8.81], [0.01, 8.21, 10.02], [-2.05, 2.05, 10.02], [2.05, 8.21, 11.24], [-4.1, 2.05, 12.75], [2.05, 8.2, 14.76], [-4.1, 2.05, 16.26], [-0.0, 8.2, 17.44], [-2.05, 2.05, 17.44], [2.05, 8.2, 18.63], [-4.1, 2.05, 20.12], [2.05, 8.2, 22.13], [-4.1, 2.06, 23.63], [0.0, 8.21, 24.85], [-2.05, 2.06, 24.85], [2.05, 8.21, 26.04], [-4.09, 2.07, 27.63], [-5.14, 4.17, 46.52], [-7.19, 5.2, 46.55], [-3.08, 3.15, 44.25], [-5.13, 4.18, 44.25], [-5.14, 4.18, 41.96], [-4.11, 6.23, 41.96], [-7.19, 5.2, 39.69], [-5.14, 4.18, 39.69], [-5.14, 4.18, 37.42], [-2.06, 10.33, 37.42], [-7.19, 5.2, 35.14], [-5.14, 4.18, 35.13], [-5.15, 4.17, 32.82], [-7.18, 5.22, 32.85], [-7.2, 5.22, 30.57], [-5.17, 4.17, 30.49], [-3.09, 8.28, 46.52], [-5.14, 9.3, 46.55], [-1.03, 7.26, 44.25], [-3.08, 8.28, 44.25], [-3.09, 8.28, 41.96], [-2.06, 10.33, 41.96], [-5.14, 9.3, 39.69], [-3.09, 8.28, 39.69], [-3.09, 8.28, 37.42], [-4.11, 6.23, 37.42], [-5.13, 9.29, 35.14], [-3.08, 8.27, 35.13], [-3.07, 8.27, 32.82], [-5.12, 9.29, 32.85], [-5.11, 9.32, 30.57], [-3.05, 8.27, 30.5], [-0.01, 9.3, 46.52], [-2.06, 10.33, 46.55], [2.05, 8.28, 44.25], [-0.0, 9.31, 44.25], [-0.01, 9.3, 41.96], [-3.09, 3.15, 41.96], [-2.06, 10.33, 39.69], [-0.01, 9.3, 39.69], [-0.01, 9.3, 37.42], [-1.04, 7.25, 37.42], [-2.06, 10.33, 35.13], [-0.01, 9.3, 35.15], [-0.02, 9.29, 32.88], [-2.06, 10.33, 32.86], [-2.06, 10.32, 30.57], [-0.02, 9.26, 30.63], [-1.03, 2.12, 46.52], [-3.08, 3.15, 46.55], [-7.18, 5.2, 44.25], [-1.03, 2.13, 44.25], [-1.04, 2.12, 41.96], [-0.01, 4.18, 41.96], [-3.09, 3.15, 39.69], [-1.04, 2.12, 39.69], [-1.04, 2.12, 37.42], [2.04, 8.28, 37.42], [-3.09, 3.15, 35.13], [-1.04, 2.13, 35.15], [-1.05, 2.12, 32.88], [-3.11, 3.15, 32.85], [-3.11, 3.12, 30.57], [-1.07, 2.12, 30.63], [-2.06, 5.2, 46.52], [-4.11, 6.23, 46.55], [-0.0, 4.18, 44.25], [-2.05, 5.21, 44.25], [-2.06, 5.2, 41.96], [-1.04, 7.25, 41.96], [-4.11, 6.23, 39.69], [-2.06, 5.2, 39.69], [-2.06, 5.2, 37.42], [-3.09, 3.15, 37.42], [-4.11, 6.22, 35.12], [-2.06, 5.19, 35.13], [-2.06, 5.18, 32.83], [-4.11, 6.22, 32.82], [-4.12, 6.22, 30.55], [-2.07, 5.16, 30.5], [1.02, 6.23, 46.52], [-1.03, 7.25, 46.55], [-5.13, 9.31, 44.25], [1.02, 6.23, 44.25], [1.02, 6.23, 41.96], [2.04, 8.28, 41.96], [-1.04, 7.25, 39.69], [1.02, 6.23, 39.69], [1.02, 6.23, 37.42], [-0.01, 4.18, 37.42], [-1.04, 7.24, 35.14], [1.02, 6.22, 35.15], [1.02, 6.22, 32.87], [-1.04, 7.23, 32.85], [-1.02, 7.22, 30.57], [1.05, 6.22, 30.63], [-4.11, 11.35, 46.52], [2.04, 8.28, 46.55], [-2.05, 10.33, 44.25], [-4.11, 11.36, 44.25], [-4.11, 11.35, 41.96], [-7.19, 5.2, 41.96], [2.04, 8.28, 39.69], [-4.11, 11.35, 39.69], [-4.11, 11.35, 37.42], [-5.14, 9.3, 37.42], [2.04, 8.28, 35.15], [-4.11, 11.35, 35.15], [-4.11, 11.36, 32.88], [2.04, 8.28, 32.9], [2.04, 8.28, 30.64], [-4.11, 11.39, 30.63], [-6.16, 7.25, 46.52], [-0.01, 4.18, 46.55], [-4.11, 6.23, 44.25], [-6.16, 7.26, 44.25], [-6.16, 7.25, 41.96], [-5.14, 9.3, 41.96], [-0.01, 4.18, 39.69], [-6.16, 7.25, 39.69], [-6.16, 7.25, 37.42], [-7.19, 5.2, 37.42], [-0.01, 4.17, 35.14], [-6.16, 7.25, 35.13], [-6.16, 7.26, 32.83], [-0.01, 4.17, 32.86], [-0.01, 4.17, 30.57], [-6.16, 7.28, 30.5]], "relaxed_positions_A": [[-2.05, 4.1, 7.21], [-4.1, 6.15, 8.81], [-4.1, 4.1, 10.02], [-2.05, 6.15, 10.02], [-2.05, 4.1, 11.24], [-4.1, 6.15, 12.75], [-2.05, 4.1, 14.76], [-4.1, 6.15, 16.26], [-4.1, 4.1, 17.44], [-2.05, 6.15, 17.44], [-2.05, 4.1, 18.63], [-4.1, 6.15, 20.12], [-2.05, 4.1, 22.13], [-4.1, 6.15, 23.61], [-4.1, 4.11, 24.81], [-2.05, 6.16, 24.81], [-2.05, 4.11, 26.0], [-4.1, 6.16, 27.56], [-2.05, 8.21, 7.21], [-4.1, 10.25, 8.81], [-4.1, 8.21, 10.02], [-2.05, 10.26, 10.02], [-2.05, 8.21, 11.24], [-4.1, 10.26, 12.75], [-2.05, 8.2, 14.76], [-4.1, 10.26, 16.26], [-4.1, 8.2, 17.44], [-2.05, 10.26, 17.44], [-2.05, 8.2, 18.63], [-4.1, 10.26, 20.12], [-2.05, 8.2, 22.13], [-4.1, 10.26, 23.63], [-4.1, 8.2, 24.81], [-2.05, 10.26, 24.82], [-2.06, 8.2, 26.0], [-4.12, 10.23, 27.58], [-6.15, 4.1, 7.21], [0.0, 2.05, 8.81], [-8.2, 4.1, 10.02], [-6.15, 6.15, 10.02], [-6.15, 4.1, 11.24], [0.0, 2.05, 12.75], [-6.15, 4.1, 14.76], [0.0, 2.05, 16.26], [0.0, 0.0, 17.44], [-6.15, 6.15, 17.44], [-6.15, 4.1, 18.63], [0.0, 2.05, 20.12], [-6.15, 4.1, 22.13], [0.0, 2.05, 23.63], [-8.2, 4.1, 24.82], [-6.15, 6.15, 24.81], [-6.15, 4.11, 26.0], [0.03, 2.03, 27.58], [2.05, 4.1, 7.21], [0.0, 6.15, 8.81], [0.01, 4.1, 10.02], [2.06, 6.15, 10.02], [2.05, 4.1, 11.24], [0.0, 6.15, 12.75], [2.05, 4.1, 14.76], [0.0, 6.15, 16.26], [0.0, 4.1, 17.44], [2.05, 6.15, 17.44], [2.05, 4.1, 18.63], [0.0, 6.15, 20.12], [2.05, 4.1, 22.13], [0.0, 6.15, 23.63], [0.0, 4.1, 24.82], [2.05, 6.15, 24.82], [-6.15, 8.2, 26.0], [-0.03, 6.17, 27.58], [2.05, 8.21, 7.21], [-4.1, 2.05, 8.81], [0.01, 8.21, 10.02], [-2.05, 2.05, 10.02], [2.05, 8.21, 11.24], [-4.1, 2.05, 12.75], [2.05, 8.2, 14.76], [-4.1, 2.05, 16.26], [0.0, 8.2, 17.44], [-2.05, 2.05, 17.44], [2.05, 8.2, 18.63], [-4.1, 2.05, 20.12], [2.05, 8.2, 22.13], [-4.1, 2.05, 23.63], [-0.0, 8.21, 24.82], [-2.05, 2.05, 24.82], [2.05, 8.2, 25.99], [-4.09, 2.08, 27.58], [-5.14, 4.17, 46.53], [-7.19, 5.2, 46.56], [-3.08, 3.15, 44.26], [-5.13, 4.18, 44.25], [-5.14, 4.17, 41.97], [-4.11, 6.22, 41.97], [-7.19, 5.2, 39.7], [-5.14, 4.17, 39.7], [-5.14, 4.17, 37.43], [-2.06, 10.33, 37.43], [-7.19, 5.2, 35.15], [-5.14, 4.17, 35.14], [-5.15, 4.17, 32.84], [-7.18, 5.21, 32.86], [-7.21, 5.23, 30.59], [-5.17, 4.17, 30.52], [-3.09, 8.27, 46.53], [-5.14, 9.3, 46.56], [-1.03, 7.25, 44.26], [-3.08, 8.28, 44.25], [-3.09, 8.27, 41.97], [-2.06, 10.33, 41.97], [-5.14, 9.3, 39.7], [-3.09, 8.27, 39.7], [-3.09, 8.27, 37.43], [-4.11, 6.22, 37.43], [-5.13, 9.3, 35.15], [-3.08, 8.27, 35.14], [-3.08, 8.27, 32.84], [-5.12, 9.29, 32.86], [-5.11, 9.32, 30.59], [-3.06, 8.27, 30.52], [-0.01, 9.3, 46.53], [-2.06, 10.33, 46.56], [2.05, 8.28, 44.26], [-0.0, 9.3, 44.25], [-0.01, 9.3, 41.97], [-3.09, 3.15, 41.97], [-2.06, 10.33, 39.7], [-0.01, 9.3, 39.7], [-0.01, 9.3, 37.43], [-1.04, 7.25, 37.43], [-2.06, 10.32, 35.15], [-0.01, 9.3, 35.16], [-0.02, 9.29, 32.89], [-2.06, 10.32, 32.86], [-2.06, 10.32, 30.58], [-0.02, 9.26, 30.64], [-1.03, 2.12, 46.53], [-3.08, 3.15, 46.56], [-7.18, 5.2, 44.26], [-1.03, 2.13, 44.25], [-1.04, 2.12, 41.97], [-0.01, 4.17, 41.97], [-3.09, 3.15, 39.7], [-1.04, 2.12, 39.7], [-1.04, 2.12, 37.43], [2.04, 8.27, 37.43], [-3.09, 3.15, 35.15], [-1.04, 2.12, 35.15], [-1.04, 2.13, 32.88], [-3.1, 3.15, 32.87], [-3.12, 3.12, 30.59], [-1.07, 2.13, 30.63], [-2.06, 5.2, 46.53], [-4.11, 6.22, 46.56], [-0.0, 4.18, 44.26], [-2.05, 5.2, 44.25], [-2.06, 5.2, 41.97], [-1.04, 7.25, 41.97], [-4.11, 6.22, 39.7], [-2.06, 5.2, 39.7], [-2.06, 5.2, 37.43], [-3.09, 3.15, 37.43], [-4.11, 6.22, 35.13], [-2.06, 5.19, 35.14], [-2.06, 5.18, 32.84], [-4.11, 6.22, 32.83], [-4.11, 6.22, 30.55], [-2.06, 5.16, 30.52], [1.02, 6.22, 46.53], [-1.03, 7.25, 46.56], [-5.13, 9.3, 44.26], [1.02, 6.23, 44.25], [1.02, 6.22, 41.97], [2.04, 8.27, 41.97], [-1.04, 7.25, 39.7], [1.02, 6.22, 39.7], [1.02, 6.22, 37.43], [-0.01, 4.17, 37.43], [-1.04, 7.24, 35.15], [1.02, 6.22, 35.15], [1.02, 6.22, 32.88], [-1.04, 7.23, 32.87], [-1.02, 7.22, 30.59], [1.05, 6.22, 30.63], [-4.11, 11.35, 46.53], [2.04, 8.27, 46.56], [-2.05, 10.33, 44.26], [-4.11, 11.36, 44.25], [-4.11, 11.35, 41.97], [-7.19, 5.2, 41.97], [2.04, 8.27, 39.7], [-4.11, 11.35, 39.7], [-4.11, 11.35, 37.43], [-5.14, 9.3, 37.43], [2.04, 8.27, 35.16], [-4.11, 11.35, 35.15], [-4.11, 11.36, 32.88], [2.04, 8.27, 32.91], [2.04, 8.28, 30.66], [-4.11, 11.39, 30.63], [-6.16, 7.25, 46.53], [-0.01, 4.17, 46.56], [-4.11, 6.23, 44.26], [-6.16, 7.25, 44.25], [-6.16, 7.25, 41.97], [-5.14, 9.3, 41.97], [-0.01, 4.17, 39.7], [-6.16, 7.25, 39.7], [-6.16, 7.25, 37.43], [-7.19, 5.2, 37.43], [-0.01, 4.17, 35.15], [-6.16, 7.25, 35.14], [-6.16, 7.26, 32.84], [-0.01, 4.17, 32.86], [-0.01, 4.17, 30.58], [-6.16, 7.28, 30.52]], "largest_force_eV_per_A": 0.032}, "run_times": ["structure search with the learned potential PET-MAD and D3 (218 atoms): 164 s on 16 vCPUs (AMD EPYC).", "r²SCAN+rVV10 potentials and edges of a bulk crystal in our DFT code, 2 runs (2 to 6 atoms): 4 to 11 s each on 16 vCPUs (AMD EPYC).", "HSE06 band edges of a bulk crystal in our DFT code (6 atoms): 23 s on 16 vCPUs (AMD EPYC).", "HSE06 band edges of a bulk crystal in our DFT code (2 atoms): 6 s on 16 vCPUs (AMD EPYC).", "r²SCAN+rVV10 relaxation of a slab in our DFT code, 3 runs (90 to 218 atoms): 110 to 340 s each on 16 vCPUs (AMD EPYC, Intel Xeon).", "r²SCAN+rVV10 single point of a slab in our DFT code, 3 runs (90 to 218 atoms): 41 to 195 s each on 16 vCPUs (Intel Xeon)."]}